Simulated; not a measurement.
{"material": "R3m BaTiO₃(11-20) on F-43m BeS(110)", "family": "junctions of semiconductors and insulators", "design": {"substrate": "BeS", "film": "BaTiO3 R3m", "fit": 1}, "method": "One abrupt interface between two stoichiometric slabs in vacuum, at 0 K, with the film strained to the substrate. Indices are on the axes of each space group's standard setting. Each crystal was relaxed beforehand in r²SCAN+rVV10 in VASP. The learned potential PET-MAD ranked its faces and endings, and with D3 chose the arrangement, and but for magnetic metals and some other magnets set the film's thinning and inner displacements and each slab's far face, which DFT holds as they are. r²SCAN+rVV10 in our DFT code (PAW, 480 eV, dipole correction) relaxed up to 6 Å on each side of the interface, and the same atoms of each slab alone, for up to three pairs of endings. The values are those of the pair with the highest work of separation less the cost of its two cuts, which is the potential's less what the bare slabs gain in DFT. Band edges are those of the unstrained bulk crystals in HSE06, plus any spin–orbit shift from r²SCAN in VASP, lined up by the atoms' potentials in each slab's middle, and followed to the interface along any field there.", "check_against_measurements": {"summary": "The valence offsets were compared with published measurements on 103 pairs, whatever face was measured, and the conduction offsets on 40, many of them derived from measured gaps. They were 0.91 and 0.93 eV off (root mean square). Half of the valence offsets were within 0.38 eV, but 19 missed by over 1 eV, and the worst by 3.9 eV. Sorted afterwards, those with a face that is said to be made neutral by a partly filled plane, or with a warning of a field, did no better than predicting no change, and those with a gap of over 6 eV were about 1.2 eV off. The work and the dipole are unchecked. About a fifth of the library was added after this comparison: most of its magnets, ordered alloys and semimetals, every crystal of over 24 atoms, and those with Pr, Nd or a noble gas.", "properties": {"valence offset": {"bar": "missed, with a mean error in a change of 0.92 eV, against a bar of 0.35 and 1.76 for predicting no change", "least_change_taken_as_resolved": "0.95 eV"}, "conduction offset": {"bar": "missed, with a mean error in a change of 0.70 eV, against a bar of 0.35 and 1.42 for predicting no change", "least_change_taken_as_resolved": "0.95 eV"}}}, "known_limit": "Our DFT code often warns that a k-mesh, which is shifted off Γ, lacks the crystal's symmetry. For 107 bulk crystals with that warning, the HSE06 gaps were within 0.1 eV of VASP's. Its effect on the slabs is untested.", "warnings": ["Nothing tests how far the two crystals would react in time, or whether this interface could be grown. Other faces, endings or oxygen contents can give very different values."], "caution": "Some of these results are doubtful; see the notes after them.", "substrate": {"formula": "BeS", "space_group": "F-43m", "lattice_lengths_A": [4.865, 4.865, 4.865], "face": "(110)", "cells_in_the_ending": 1, "outer_planes_before_relaxing": "BeS, BeS at 1.7 Å", "on_the_relaxed_bare_face": "each element's outermost atom lies at a depth of 0.0 Å for S and 0.5 Å for Be", "hse06_gap_eV": 4.08, "r2scan_rvv10_gap_without_spin_orbit_coupling_eV": 3.53, "spin_orbit_coupling_included": false, "bare_ionisation_energy_eV": 7.18, "bare_electron_affinity_eV": 3.1}, "film": {"formula": "BaTiO3", "space_group": "R3m", "lattice_lengths_A": [5.654, 5.654, 6.944], "face": "(11-20)", "cells_in_the_ending": 1, "outer_planes_before_relaxing": "O, BaTiO at 1.4 Å, O₂ at 2.8 Å (the cut goes through a plane of O₂, and leaves it partly filled, with O)", "on_the_relaxed_bare_face": "each element's outermost atom lies at a depth of 0.0 Å for O, 1.0 Å for Ba and 1.2 Å for Ti", "note": "The lattice lengths are the unstrained crystal's, and the bare levels the strained film's.", "hse06_gap_eV": 3.67, "r2scan_rvv10_gap_without_spin_orbit_coupling_eV": 2.6, "spin_orbit_coupling_included": true, "bare_ionisation_energy_eV": 7.08, "bare_electron_affinity_eV": 3.42}, "fit": "3 cells of BaTiO₃(11-20) on 4 of BeS(110), with [0001] along [1-10], in 66.9 Å² and 193 atoms; the film is strained by −0.6% and −0.9% in the plane and +0.7% along its normal", "values": {"valence_offset_eV": -1.97, "conduction_offset_eV": -2.38, "work_of_separation_J_per_m2": 1.23, "shortest_distance_across_A": 1.57, "interface_dipole_eV": -2.06, "alignment": "staggered (type II), with the lower conduction edge in BaTiO₃ and the higher valence edge in BeS"}, "standard_errors": {}, "definitions": {"valence_offset_eV": "The film's valence edge less the substrate's.", "conduction_offset_eV": "The film's conduction edge less the substrate's.", "work_of_separation_J_per_m2": "The energy to part the interface into two relaxed slabs, with the film still strained.", "shortest_distance_across_A": "The shortest distance between an atom of the substrate and one of the film.", "interface_dipole_eV": "How far joining raises the film's levels against the substrate's, from where a common vacuum level puts them."}, "search": ["the learned potential PET-MAD, with D3's dispersion, relaxed 32 placings, and has a work of separation of 1.30 J/m² for this one", "BeS ends, before relaxing and in one cell of its face, in BeS, BeS at 1.7 Å", "BaTiO₃ ends, before relaxing and in one cell of its face, in O, BaTiO at 1.4 Å, O₂ at 2.8 Å (the cut goes through a plane of O₂, and leaves it partly filled, with O)"], "other_endings": [], "bonding": "shortest distance across 1.57 Å (O–Be, the film's atom first); contacts within 1.17 times their covalent radii and 0.7 Å of both atoms' shortest: O–Be 4.5 per nm² at 1.57–1.60 Å, Ti–S 1.5 per nm² at 2.90 Å, Ba–S 7.5 per nm² at 3.00–3.61 Å", "structure": {"cell_A": [[6.88, 0.0, 0.0], [0.0, 9.729, 0.0], [0.0, 0.0, 51.2]], "symbols": "Be S Be S Be S Be S Be S Be S Be S Be S Be S Be S Be S Be S Be S Be S Be S Be S Be S Be S Be S Be S Be S Be S Be S Be S Be S Be S Be S Be S Be S Be S Be S Be S Be S Be S Be S Be S Be S Be S Be S Be S Be S Be S Be S Be S O Ba Ti O O O Ba Ti O O O Ba Ti O O O Ba Ti O O O Ba Ti O O O Ba Ti O O O Ba Ti O O O Ba Ti O O O Ba Ti O O O Ba Ti O O O Ba Ti O O O Ba Ti O O O Ba Ti O O O Ba Ti O O O Ba Ti O O O Ba Ti O O O Ba Ti O O O Ba Ti O O O Ba Ti O O O Ba Ti O O O Ba Ti O O", "substrate_atoms": 88, "positions_from_the_learned_potential_A": [[6.88, 9.39, 6.99], [1.72, 3.59, 6.5], [1.72, 2.43, 8.25], [0.0, 1.22, 8.31], [0.0, 9.73, 10.04], [1.72, 3.64, 10.01], [1.72, 2.43, 11.73], [0.0, 1.22, 11.73], [0.0, 0.0, 13.45], [1.72, 3.65, 13.45], [1.72, 2.43, 15.17], [0.0, 1.22, 15.17], [0.0, 0.0, 16.89], [1.72, 3.65, 16.89], [1.72, 2.43, 18.61], [0.0, 1.22, 18.61], [0.02, 9.69, 20.32], [1.7, 3.65, 20.37], [1.68, 2.45, 22.13], [0.03, 1.16, 22.0], [6.64, 0.14, 23.82], [1.71, 3.53, 23.96], [6.88, 4.53, 6.99], [1.72, 8.45, 6.5], [1.72, 7.3, 8.25], [0.0, 6.08, 8.31], [0.0, 4.86, 10.04], [1.72, 8.51, 10.01], [1.72, 7.3, 11.73], [0.0, 6.08, 11.73], [0.0, 4.86, 13.45], [1.72, 8.51, 13.45], [1.72, 7.3, 15.17], [0.0, 6.08, 15.17], [0.0, 4.86, 16.89], [1.72, 8.51, 16.89], [1.72, 7.3, 18.61], [0.0, 6.08, 18.61], [6.88, 4.87, 20.33], [1.75, 8.5, 20.34], [1.72, 7.29, 22.09], [0.01, 6.15, 22.0], [6.87, 5.05, 23.76], [1.64, 8.53, 23.87], [3.44, 9.39, 6.99], [5.16, 3.59, 6.5], [5.16, 2.43, 8.25], [3.44, 1.22, 8.31], [3.44, 9.73, 10.04], [5.16, 3.64, 10.01], [5.16, 2.43, 11.73], [3.44, 1.22, 11.73], [3.44, 0.0, 13.45], [5.16, 3.65, 13.45], [5.16, 2.43, 15.17], [3.44, 1.22, 15.17], [3.44, 0.0, 16.89], [5.16, 3.65, 16.89], [5.16, 2.43, 18.61], [3.44, 1.22, 18.61], [3.44, 0.01, 20.3], [5.15, 3.67, 20.25], [5.26, 2.4, 21.9], [3.43, 1.28, 21.99], [3.34, 9.45, 23.24], [5.38, 3.58, 23.47], [3.44, 4.53, 6.99], [5.16, 8.45, 6.5], [5.16, 7.3, 8.25], [3.44, 6.08, 8.31], [3.44, 4.86, 10.04], [5.16, 8.51, 10.01], [5.16, 7.3, 11.73], [3.44, 6.08, 11.73], [3.44, 4.86, 13.45], [5.16, 8.51, 13.45], [5.16, 7.3, 15.17], [3.44, 6.08, 15.17], [3.44, 4.86, 16.89], [5.16, 8.51, 16.89], [5.16, 7.3, 18.61], [3.44, 6.08, 18.61], [3.42, 4.88, 20.38], [5.15, 8.51, 20.31], [5.11, 7.26, 22.03], [3.41, 6.04, 22.17], [3.61, 4.46, 23.84], [5.04, 8.53, 23.7], [6.32, 1.2, 44.7], [1.72, 0.39, 43.66], [5.33, 0.51, 43.43], [6.2, 8.4, 43.52], [6.26, 1.15, 42.03], [3.91, 9.21, 42.15], [6.31, 8.51, 40.65], [2.91, 8.6, 40.7], [1.71, 0.34, 40.69], [3.98, 9.26, 39.27], [6.27, 1.15, 39.24], [1.73, 0.42, 37.83], [5.19, 0.5, 37.83], [6.32, 8.45, 37.83], [6.27, 1.15, 36.43], [3.97, 9.25, 36.4], [6.32, 8.53, 34.99], [2.9, 8.61, 34.99], [1.73, 0.34, 34.99], [3.98, 9.26, 33.58], [6.27, 1.15, 33.55], [1.73, 0.42, 32.14], [5.19, 0.5, 32.14], [6.32, 8.45, 32.14], [6.29, 1.17, 30.74], [3.99, 9.26, 30.65], [6.31, 8.52, 29.32], [2.88, 8.58, 29.22], [1.73, 0.34, 29.27], [3.99, 9.26, 27.82], [6.3, 1.17, 27.89], [1.75, 0.48, 26.46], [5.31, 0.51, 26.54], [6.26, 8.39, 26.56], [6.42, 0.93, 25.14], [1.73, 7.68, 44.7], [4.01, 6.87, 43.66], [0.75, 7.0, 43.43], [1.61, 5.15, 43.52], [1.68, 7.64, 42.03], [6.2, 5.97, 42.15], [1.72, 5.27, 40.65], [5.21, 5.36, 40.7], [4.01, 6.82, 40.69], [6.27, 6.01, 39.27], [1.68, 7.63, 39.24], [4.03, 6.91, 37.83], [0.61, 6.99, 37.83], [1.73, 5.2, 37.83], [1.68, 7.63, 36.43], [6.27, 6.01, 36.4], [1.73, 5.29, 34.99], [5.19, 5.37, 34.99], [4.02, 6.83, 34.99], [6.27, 6.01, 33.58], [1.68, 7.63, 33.55], [4.03, 6.91, 32.14], [0.61, 6.99, 32.14], [1.73, 5.2, 32.14], [1.68, 7.64, 30.72], [6.26, 6.03, 30.68], [1.7, 5.31, 29.33], [5.12, 5.34, 29.34], [4.01, 6.81, 29.27], [6.23, 6.0, 27.86], [1.74, 7.7, 27.76], [3.92, 7.03, 26.19], [0.38, 6.82, 26.55], [1.73, 5.23, 26.7], [6.71, 5.95, 25.05], [4.02, 4.44, 44.7], [6.31, 3.63, 43.66], [3.04, 3.76, 43.43], [3.9, 1.91, 43.52], [3.97, 4.39, 42.03], [1.61, 2.73, 42.15], [4.01, 2.03, 40.65], [0.62, 2.12, 40.7], [6.3, 3.58, 40.69], [1.68, 2.77, 39.27], [3.97, 4.39, 39.24], [6.32, 3.67, 37.83], [2.9, 3.75, 37.83], [4.02, 1.96, 37.83], [3.98, 4.39, 36.43], [1.68, 2.77, 36.4], [4.03, 2.05, 34.99], [0.61, 2.12, 34.99], [6.32, 3.58, 34.99], [1.68, 2.77, 33.58], [3.97, 4.39, 33.55], [6.32, 3.67, 32.14], [2.9, 3.75, 32.14], [4.02, 1.96, 32.14], [4.0, 4.42, 30.74], [1.72, 2.79, 30.68], [4.03, 2.02, 29.31], [0.63, 2.14, 29.31], [6.33, 3.58, 29.31], [1.67, 2.75, 27.84], [4.0, 4.33, 27.98], [6.27, 3.61, 26.35], [2.91, 3.86, 26.57], [4.03, 1.88, 26.4], [3.93, 4.73, 25.36]], "relaxed_positions_A": [[6.88, 9.39, 6.99], [1.72, 3.59, 6.5], [1.72, 2.43, 8.25], [0.0, 1.22, 8.31], [0.0, 9.73, 10.04], [1.72, 3.64, 10.01], [1.72, 2.43, 11.73], [0.0, 1.22, 11.73], [0.0, 0.0, 13.45], [1.72, 3.65, 13.45], [1.72, 2.43, 15.17], [0.0, 1.22, 15.17], [0.0, 0.0, 16.89], [1.72, 3.65, 16.89], [1.72, 2.43, 18.61], [0.0, 1.22, 18.61], [0.02, 9.7, 20.32], [1.71, 3.65, 20.37], [1.67, 2.45, 22.13], [0.02, 1.16, 22.02], [6.64, 0.16, 23.84], [1.71, 3.54, 23.97], [6.88, 4.53, 6.99], [1.72, 8.45, 6.5], [1.72, 7.3, 8.25], [0.0, 6.08, 8.31], [0.0, 4.86, 10.04], [1.72, 8.51, 10.01], [1.72, 7.3, 11.73], [0.0, 6.08, 11.73], [0.0, 4.86, 13.45], [1.72, 8.51, 13.45], [1.72, 7.3, 15.17], [0.0, 6.08, 15.17], [0.0, 4.86, 16.89], [1.72, 8.51, 16.89], [1.72, 7.3, 18.61], [0.0, 6.08, 18.61], [6.88, 4.88, 20.33], [1.74, 8.49, 20.35], [1.72, 7.29, 22.1], [0.01, 6.15, 22.02], [6.85, 5.06, 23.77], [1.64, 8.52, 23.91], [3.44, 9.39, 6.99], [5.16, 3.59, 6.5], [5.16, 2.43, 8.25], [3.44, 1.22, 8.31], [3.44, 9.73, 10.04], [5.16, 3.64, 10.01], [5.16, 2.43, 11.73], [3.44, 1.22, 11.73], [3.44, 0.0, 13.45], [5.16, 3.65, 13.45], [5.16, 2.43, 15.17], [3.44, 1.22, 15.17], [3.44, 0.0, 16.89], [5.16, 3.65, 16.89], [5.16, 2.43, 18.61], [3.44, 1.22, 18.61], [3.43, 0.0, 20.29], [5.15, 3.67, 20.27], [5.25, 2.4, 21.91], [3.42, 1.27, 22.0], [3.33, 9.44, 23.25], [5.36, 3.57, 23.51], [3.44, 4.53, 6.99], [5.16, 8.45, 6.5], [5.16, 7.3, 8.25], [3.44, 6.08, 8.31], [3.44, 4.86, 10.04], [5.16, 8.51, 10.01], [5.16, 7.3, 11.73], [3.44, 6.08, 11.73], [3.44, 4.86, 13.45], [5.16, 8.51, 13.45], [5.16, 7.3, 15.17], [3.44, 6.08, 15.17], [3.44, 4.86, 16.89], [5.16, 8.51, 16.89], [5.16, 7.3, 18.61], [3.44, 6.08, 18.61], [3.42, 4.88, 20.38], [5.15, 8.5, 20.33], [5.11, 7.27, 22.05], [3.42, 6.04, 22.18], [3.6, 4.49, 23.85], [5.03, 8.55, 23.76], [6.33, 1.21, 44.7], [1.73, 0.4, 43.67], [5.34, 0.52, 43.44], [6.2, 8.41, 43.53], [6.27, 1.16, 42.03], [3.92, 9.22, 42.16], [6.31, 8.52, 40.65], [2.92, 8.61, 40.71], [1.72, 0.35, 40.7], [3.98, 9.27, 39.28], [6.28, 1.16, 39.25], [1.74, 0.43, 37.84], [5.2, 0.51, 37.84], [6.32, 8.46, 37.84], [6.28, 1.16, 36.43], [3.98, 9.26, 36.4], [6.33, 8.54, 34.99], [2.91, 8.62, 34.99], [1.74, 0.35, 34.99], [3.98, 9.27, 33.59], [6.28, 1.16, 33.56], [1.74, 0.43, 32.15], [5.2, 0.51, 32.15], [6.32, 8.46, 32.15], [6.31, 1.18, 30.76], [4.01, 9.28, 30.68], [6.32, 8.53, 29.33], [2.89, 8.59, 29.23], [1.74, 0.37, 29.3], [4.01, 9.28, 27.84], [6.32, 1.19, 27.91], [1.77, 0.49, 26.48], [5.33, 0.53, 26.56], [6.3, 8.41, 26.59], [6.44, 0.96, 25.18], [1.74, 7.69, 44.7], [4.02, 6.88, 43.67], [0.76, 7.01, 43.44], [1.62, 5.16, 43.53], [1.68, 7.65, 42.03], [6.21, 5.98, 42.16], [1.73, 5.28, 40.65], [5.21, 5.37, 40.71], [4.02, 6.83, 40.7], [6.28, 6.02, 39.28], [1.69, 7.64, 39.25], [4.03, 6.92, 37.84], [0.62, 7.0, 37.84], [1.74, 5.21, 37.84], [1.69, 7.64, 36.43], [6.28, 6.02, 36.4], [1.74, 5.3, 34.99], [5.2, 5.38, 34.99], [4.03, 6.84, 34.99], [6.28, 6.02, 33.59], [1.69, 7.64, 33.56], [4.03, 6.92, 32.15], [0.62, 7.0, 32.15], [1.74, 5.21, 32.15], [1.69, 7.66, 30.74], [6.28, 6.04, 30.7], [1.71, 5.32, 29.34], [5.14, 5.35, 29.35], [4.02, 6.83, 29.3], [6.25, 6.02, 27.88], [1.76, 7.73, 27.81], [3.95, 7.04, 26.25], [0.41, 6.83, 26.55], [1.74, 5.27, 26.71], [6.68, 5.96, 25.08], [4.03, 4.45, 44.7], [6.31, 3.64, 43.67], [3.05, 3.77, 43.44], [3.91, 1.92, 43.53], [3.98, 4.4, 42.03], [1.62, 2.74, 42.16], [4.02, 2.04, 40.65], [0.63, 2.13, 40.71], [6.31, 3.59, 40.7], [1.69, 2.78, 39.28], [3.98, 4.4, 39.25], [6.33, 3.68, 37.84], [2.91, 3.76, 37.84], [4.03, 1.97, 37.84], [3.98, 4.4, 36.43], [1.69, 2.78, 36.4], [4.03, 2.06, 34.99], [0.62, 2.14, 34.99], [6.32, 3.59, 34.99], [1.69, 2.78, 33.59], [3.98, 4.4, 33.56], [6.33, 3.68, 32.15], [2.91, 3.76, 32.15], [4.03, 1.97, 32.15], [4.01, 4.43, 30.76], [1.73, 2.81, 30.7], [4.04, 2.02, 29.32], [0.63, 2.15, 29.32], [6.33, 3.6, 29.33], [1.67, 2.78, 27.86], [4.01, 4.36, 27.99], [6.29, 3.62, 26.36], [2.93, 3.87, 26.58], [4.05, 1.91, 26.44], [3.93, 4.76, 25.38]], "largest_force_eV_per_A": 0.017}, "notes_on_the_results": {"warnings": ["BaTiO₃'s bare levels, and so the dipole, are those of its partly filled plane, and may be far from a real surface's. So may the line-up, where the crystals hardly bond.", "The joined cell has rearranged, moving an atom of O in BaTiO₃ by 2.5 Å, and another search could end elsewhere."]}, "run_times": ["structure search with the learned potential PET-MAD and D3 (193 atoms): 805 s on 16 vCPUs (AMD EPYC).", "r²SCAN+rVV10 potentials and edges of a bulk crystal in our DFT code, 2 runs (2 to 5 atoms): 4 to 8 s each on 16 vCPUs (AMD EPYC, Intel Xeon).", "HSE06 band edges of a bulk crystal in our DFT code, 2 runs (2 to 5 atoms): 6 s each on 16 vCPUs (AMD EPYC).", "r²SCAN+rVV10 relaxation of a slab in our DFT code, 3 runs (88 to 193 atoms): 54 to 503 s each on 16 vCPUs (Intel Xeon).", "r²SCAN+rVV10 single point of a slab in our DFT code, 3 runs (88 to 193 atoms): 32 to 212 s each on 16 vCPUs (Intel Xeon)."]}